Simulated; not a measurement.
{"material": "P4mm PbTiO₃(100) on R-3 BiI₃(01-12)", "family": "junctions of semiconductors and insulators", "design": {"substrate": "BiI3", "film": "PbTiO3", "fit": 1}, "method": "One abrupt interface between two stoichiometric slabs in vacuum, at 0 K, with the film strained to the substrate. Indices are on the axes of each space group's standard setting. Each crystal was relaxed beforehand in r²SCAN+rVV10 in VASP. The learned potential PET-MAD ranked its faces and endings, and with D3 chose the arrangement, and but for magnetic metals and some other magnets set the film's thinning and inner displacements and each slab's far face, which DFT holds as they are. r²SCAN+rVV10 in our DFT code (PAW, 480 eV, dipole correction) relaxed up to 6 Å on each side of the interface, and the same atoms of each slab alone, for up to three pairs of endings. The values are those of the pair with the highest work of separation less the cost of its two cuts, which is the potential's less what the bare slabs gain in DFT. Band edges are those of the unstrained bulk crystals in HSE06, plus any spin–orbit shift, lined up by the atoms' potentials in each slab's middle, and followed to the interface along any field there. The spin–orbit shifts of BiI₃ and PbTiO₃ are HSE06's own, on that build. They're how far the whole zone's edges move, against the mean potential, when the coupling is turned on.", "check_against_measurements": {"summary": "The valence offsets were compared with published measurements on 103 pairs, whatever face was measured, and the conduction offsets on 40, many of them derived from measured gaps. They were 0.91 and 0.93 eV off (root mean square). Half of the valence offsets were within 0.38 eV, but 19 missed by over 1 eV, and the worst by 3.9 eV. Sorted afterwards, those with a face that is said to be made neutral by a partly filled plane, or with a warning of a field, did no better than predicting no change, and those with a gap of over 6 eV were about 1.2 eV off. The work and the dipole are unchecked. About a fifth of the library was added after this comparison: most of its magnets, ordered alloys and semimetals, every crystal of over 24 atoms, and those with Pr, Nd or a noble gas.", "properties": {"valence offset": {"bar": "missed, with a mean error in a change of 0.92 eV, against a bar of 0.35 and 1.76 for predicting no change", "least_change_taken_as_resolved": "0.95 eV"}, "conduction offset": {"bar": "missed, with a mean error in a change of 0.70 eV, against a bar of 0.35 and 1.42 for predicting no change", "least_change_taken_as_resolved": "0.95 eV"}}}, "known_limit": "Our DFT code often warns that a k-mesh, which is shifted off Γ, lacks the crystal's symmetry. For 107 bulk crystals with that warning, the HSE06 gaps were within 0.1 eV of VASP's. Its effect on the slabs is untested.", "warnings": ["Nothing tests how far the two crystals would react in time, or whether this interface could be grown. Other faces, endings or oxygen contents can give very different values."], "caution": "Some of these results are doubtful; see the notes after them.", "substrate": {"formula": "BiI3", "space_group": "R-3", "lattice_lengths_A": [7.559, 7.559, 20.903], "face": "(01-12)", "cells_in_the_ending": 1, "outer_planes_before_relaxing": "I₂, Bi at 0.9 Å, I₂ at 1.9 Å, Bi at 2.8 Å", "on_the_relaxed_bare_face": "each element's outermost atom lies at a depth of 0.0 Å for I and 1.1 Å for Bi", "hse06_gap_eV": 1.8, "r2scan_rvv10_gap_without_spin_orbit_coupling_eV": 2.73, "spin_orbit_coupling_included": true, "bare_ionisation_energy_eV": 6.6, "bare_electron_affinity_eV": 4.81}, "film": {"formula": "PbTiO3", "space_group": "P4mm", "lattice_lengths_A": [3.895, 3.895, 4.133], "face": "(100)", "cells_in_the_ending": 1, "outer_planes_before_relaxing": "TiO₂, PbO at 1.9 Å", "on_the_relaxed_bare_face": "each element's outermost atom lies at a depth of 0.0 Å for O, 0.2 Å for Ti and 1.8 Å for Pb", "note": "The lattice lengths are the unstrained crystal's, and the bare levels the strained film's.", "hse06_gap_eV": 2.84, "r2scan_rvv10_gap_without_spin_orbit_coupling_eV": 2.0, "spin_orbit_coupling_included": true, "bare_ionisation_energy_eV": 6.25, "bare_electron_affinity_eV": 3.4}, "fit": "4 cells of PbTiO₃(100) on 1 of BiI₃(01-12), with [010] along [2-1-10], in 62.1 Å² and 132 atoms; the film is strained by −0.5% and −3.0% in the plane and +2.0% along its normal", "values": {"valence_offset_eV": 0.09, "conduction_offset_eV": 1.13, "work_of_separation_J_per_m2": 0.32, "shortest_distance_across_A": 2.75, "interface_dipole_eV": -0.27, "alignment": "between types I and II, as the two valence edges are nearly level"}, "standard_errors": {"work_of_separation_J_per_m2": 0.05, "valence_offset_eV": 0.55, "conduction_offset_eV": 0.55, "interface_dipole_eV": 0.03, "shortest_distance_across_A": 0.24}, "definitions": {"valence_offset_eV": "The film's valence edge less the substrate's.", "conduction_offset_eV": "The film's conduction edge less the substrate's.", "work_of_separation_J_per_m2": "The energy to part the interface into two relaxed slabs, with the film still strained.", "shortest_distance_across_A": "The shortest distance between an atom of the substrate and one of the film.", "interface_dipole_eV": "How far joining raises the film's levels against the substrate's, from where a common vacuum level puts them.", "standard_errors": "Rough allowances for tied endings, a field in a slab, charge in r²SCAN's bands or a semimetal's gap on the k-mesh. They aren't statistical, and leave out the method's own error."}, "search": ["the learned potential PET-MAD, with D3's dispersion, relaxed 64 placings of 4 pairs of endings, and has a work of separation of 0.32 J/m² for this one", "BiI₃ ends, before relaxing and in one cell of its face, in I₂, Bi at 0.9 Å, I₂ at 1.9 Å, Bi at 2.8 Å", "PbTiO₃ ends, before relaxing and in one cell of its face, in TiO₂, PbO at 1.9 Å"], "other_endings": ["in the same DFT with PbTiO₃ ending in PbO, TiO₂ at 1.9 Å, which ranks 0.10 J/m² behind: valence offset +1.19 eV, conduction offset +2.24 eV, dipole −0.32 eV and work of separation 0.22 J/m², with a bare ionisation energy of 5.09 eV for PbTiO₃ and O–I nearest across (its joined cell's furthest atom, of Bi, moved 0.35 Å)", "in the same DFT with BiI₃ ending in I, I at 1.9 Å, Bi at 2.8 Å (the cut goes through a plane of I₂, and leaves it partly filled, with I) and PbTiO₃ ending in PbO, TiO₂ at 1.9 Å, which ranks 0.23 J/m² behind: valence offset +1.45 eV, conduction offset +2.50 eV, dipole −0.31 eV and work of separation 0.13 J/m², with a bare ionisation energy of 6.85 eV for BiI₃, a bare ionisation energy of 5.09 eV for PbTiO₃ and O–I nearest across (its joined cell's furthest atom, of I, moved 0.84 Å)", "another pair of endings ties with the first, in this ranking or in the potential's alone, so its values could have come first"], "bonding": "shortest distance across 2.75 Å (O–Bi, the film's atom first); contacts within 1.17 times their covalent radii and 0.7 Å of both atoms' shortest: Ti–I 3.2 per nm² at 2.90–3.01 Å", "structure": {"cell_A": [[7.559, 0.0, 0.0], [0.0, 8.221, 0.0], [0.0, 0.0, 53.76]], "symbols": "I I Bi I I Bi I I I I Bi I I Bi I I I I Bi I I Bi I I I I Bi I I Bi I I Pb O Ti O O Pb O Ti O O Pb O Ti O O Pb O Ti O O Pb O Ti O O Pb O Ti O O Pb O Ti O O Pb O Ti O O Pb O Ti O O Pb O Ti O O Pb O Ti O O Pb O Ti O O Pb O Ti O O Pb O Ti O O Pb O Ti O O Pb O Ti O O Pb O Ti O O Pb O Ti O O Pb O Ti O O Pb O Ti O O", "substrate_atoms": 32, "positions_from_the_learned_potential_A": [[2.53, 1.09, 6.51], [1.18, 5.06, 6.57], [0.17, 7.52, 7.58], [6.29, 2.27, 8.3], [5.06, 6.26, 8.45], [3.92, 0.82, 9.25], [2.54, 3.41, 10.19], [1.26, 7.4, 10.28], [6.31, 4.61, 12.05], [5.02, 0.39, 12.11], [3.78, 3.08, 12.99], [2.5, 5.75, 13.88], [1.28, 1.54, 13.95], [0.0, 4.22, 14.85], [6.31, 6.9, 15.72], [5.03, 2.68, 15.78], [2.53, 8.08, 17.6], [1.24, 3.86, 17.66], [0.0, 6.55, 18.53], [6.28, 1.0, 19.43], [5.06, 5.01, 19.5], [3.78, 7.69, 20.39], [2.54, 2.16, 21.27], [1.25, 6.16, 21.33], [6.53, 3.22, 23.29], [5.03, 7.34, 23.18], [3.71, 1.77, 24.02], [2.54, 4.45, 25.14], [1.41, 0.27, 25.2], [7.54, 3.05, 26.04], [6.1, 5.57, 26.54], [5.23, 1.11, 26.67], [4.05, 7.94, 47.25], [5.94, 5.25, 47.24], [5.94, 5.59, 45.36], [5.93, 7.37, 45.37], [4.05, 5.2, 45.33], [4.05, 7.79, 43.32], [5.93, 5.27, 43.33], [5.94, 5.59, 41.37], [5.94, 7.34, 41.37], [4.05, 5.22, 41.37], [4.05, 7.79, 39.38], [5.94, 5.27, 39.38], [5.94, 5.59, 37.4], [5.94, 7.34, 37.4], [4.05, 5.22, 37.4], [4.05, 7.79, 35.41], [5.94, 5.27, 35.41], [5.92, 5.55, 33.42], [5.95, 7.34, 33.41], [4.05, 5.25, 33.46], [4.08, 7.71, 31.38], [5.95, 5.34, 31.42], [5.95, 5.65, 29.53], [5.93, 7.4, 29.57], [4.04, 5.3, 29.4], [4.05, 3.83, 47.25], [5.94, 1.14, 47.24], [5.94, 1.48, 45.36], [5.93, 3.26, 45.37], [4.05, 1.09, 45.33], [4.05, 3.68, 43.32], [5.93, 1.16, 43.33], [5.94, 1.48, 41.37], [5.94, 3.23, 41.37], [4.05, 1.11, 41.37], [4.05, 3.68, 39.38], [5.94, 1.16, 39.38], [5.94, 1.48, 37.4], [5.94, 3.23, 37.4], [4.05, 1.11, 37.4], [4.05, 3.68, 35.41], [5.94, 1.16, 35.41], [5.93, 1.5, 33.46], [5.95, 3.26, 33.45], [4.05, 1.14, 33.4], [4.06, 3.55, 31.12], [6.06, 1.2, 31.47], [5.99, 1.42, 29.59], [5.95, 3.21, 29.56], [4.03, 1.19, 29.63], [0.27, 7.94, 47.25], [2.16, 5.25, 47.24], [2.16, 5.59, 45.36], [2.15, 7.37, 45.37], [0.27, 5.2, 45.33], [0.27, 7.79, 43.32], [2.15, 5.27, 43.33], [2.16, 5.59, 41.37], [2.16, 7.34, 41.37], [0.27, 5.22, 41.37], [0.27, 7.79, 39.38], [2.16, 5.27, 39.38], [2.16, 5.59, 37.4], [2.16, 7.34, 37.4], [0.27, 5.22, 37.4], [0.27, 7.79, 35.41], [2.16, 5.27, 35.41], [2.17, 5.56, 33.45], [2.14, 7.34, 33.45], [0.27, 5.25, 33.44], [0.24, 7.66, 31.57], [2.16, 5.37, 31.45], [2.16, 5.66, 29.63], [2.17, 7.42, 29.53], [0.3, 5.3, 29.4], [0.27, 3.83, 47.25], [2.16, 1.14, 47.24], [2.16, 1.48, 45.36], [2.15, 3.26, 45.37], [0.27, 1.09, 45.33], [0.27, 3.68, 43.32], [2.15, 1.16, 43.33], [2.16, 1.48, 41.37], [2.16, 3.23, 41.37], [0.27, 1.11, 41.37], [0.27, 3.68, 39.38], [2.16, 1.16, 39.38], [2.16, 1.48, 37.4], [2.16, 3.23, 37.4], [0.27, 1.11, 37.4], [0.27, 3.68, 35.41], [2.16, 1.16, 35.41], [2.15, 1.5, 33.47], [2.15, 3.26, 33.46], [0.26, 1.11, 33.5], [0.26, 3.63, 31.26], [2.02, 1.2, 31.49], [2.12, 1.39, 29.66], [2.16, 3.19, 29.55], [0.26, 1.2, 29.23]], "relaxed_positions_A": [[2.53, 1.09, 6.51], [1.18, 5.06, 6.57], [0.17, 7.52, 7.58], [6.29, 2.27, 8.3], [5.06, 6.26, 8.45], [3.92, 0.82, 9.25], [2.54, 3.41, 10.19], [1.26, 7.4, 10.28], [6.31, 4.61, 12.05], [5.02, 0.39, 12.11], [3.78, 3.08, 12.99], [2.5, 5.75, 13.88], [1.28, 1.54, 13.95], [0.0, 4.22, 14.85], [6.31, 6.9, 15.72], [5.03, 2.68, 15.78], [2.53, 8.08, 17.6], [1.24, 3.86, 17.66], [0.0, 6.55, 18.53], [6.28, 1.0, 19.43], [5.06, 5.01, 19.5], [3.78, 7.69, 20.39], [2.54, 2.16, 21.27], [1.25, 6.16, 21.33], [6.63, 3.01, 23.58], [4.96, 7.25, 23.17], [3.75, 1.74, 24.09], [2.53, 4.26, 25.47], [1.5, 0.14, 25.4], [7.58, 2.76, 26.51], [6.15, 5.4, 26.54], [5.22, 0.82, 26.63], [4.04, 7.98, 47.13], [5.92, 5.29, 47.12], [5.92, 5.63, 45.25], [5.92, 7.4, 45.25], [4.03, 5.23, 45.21], [4.03, 7.83, 43.2], [5.92, 5.31, 43.22], [5.92, 5.62, 41.25], [5.92, 7.38, 41.25], [4.03, 5.26, 41.25], [4.03, 7.83, 39.27], [5.92, 5.31, 39.27], [5.92, 5.62, 37.28], [5.92, 7.38, 37.28], [4.03, 5.26, 37.28], [4.03, 7.83, 35.3], [5.92, 5.31, 35.29], [5.91, 5.59, 33.32], [5.92, 7.38, 33.29], [4.03, 5.28, 33.34], [4.04, 7.73, 31.24], [5.94, 5.35, 31.32], [5.94, 5.68, 29.42], [5.96, 7.44, 29.49], [4.03, 5.38, 29.32], [4.04, 3.87, 47.13], [5.92, 1.18, 47.12], [5.92, 1.52, 45.25], [5.92, 3.29, 45.25], [4.03, 1.12, 45.21], [4.03, 3.71, 43.2], [5.92, 1.2, 43.22], [5.92, 1.51, 41.25], [5.92, 3.27, 41.25], [4.03, 1.15, 41.25], [4.03, 3.72, 39.27], [5.92, 1.2, 39.27], [5.92, 1.51, 37.28], [5.92, 3.27, 37.28], [4.03, 1.15, 37.28], [4.03, 3.72, 35.3], [5.92, 1.2, 35.29], [5.93, 1.53, 33.34], [5.95, 3.29, 33.34], [4.03, 1.2, 33.24], [4.04, 3.6, 31.03], [6.11, 1.26, 31.33], [5.96, 1.46, 29.48], [5.91, 3.24, 29.42], [4.01, 1.24, 29.55], [0.26, 7.98, 47.13], [2.14, 5.29, 47.12], [2.14, 5.63, 45.25], [2.14, 7.4, 45.25], [0.25, 5.23, 45.21], [0.25, 7.83, 43.2], [2.14, 5.31, 43.22], [2.14, 5.62, 41.25], [2.14, 7.38, 41.25], [0.25, 5.26, 41.25], [0.25, 7.83, 39.27], [2.14, 5.31, 39.27], [2.14, 5.62, 37.28], [2.14, 7.38, 37.28], [0.25, 5.26, 37.28], [0.25, 7.83, 35.3], [2.14, 5.31, 35.29], [2.16, 5.6, 33.35], [2.14, 7.39, 33.32], [0.26, 5.3, 33.32], [0.23, 7.65, 31.47], [2.15, 5.4, 31.34], [2.14, 5.69, 29.51], [2.11, 7.46, 29.45], [0.29, 5.31, 29.32], [0.26, 3.87, 47.13], [2.14, 1.18, 47.12], [2.14, 1.52, 45.25], [2.14, 3.29, 45.25], [0.25, 1.12, 45.21], [0.25, 3.71, 43.2], [2.14, 1.2, 43.22], [2.14, 1.51, 41.25], [2.14, 3.27, 41.25], [0.25, 1.15, 41.25], [0.25, 3.72, 39.27], [2.14, 1.2, 39.27], [2.14, 1.51, 37.28], [2.14, 3.27, 37.28], [0.25, 1.15, 37.28], [0.25, 3.72, 35.3], [2.14, 1.2, 35.29], [2.14, 1.54, 33.35], [2.12, 3.3, 33.34], [0.25, 1.14, 33.39], [0.24, 3.67, 31.19], [1.93, 1.27, 31.34], [2.09, 1.46, 29.52], [2.16, 3.25, 29.42], [0.25, 1.36, 28.87]], "largest_force_eV_per_A": 0.06}, "notes_on_the_results": {"warnings": ["In the slab of PbTiO₃, the elements' potentials have shifted from the bulk's by amounts that differ by 0.27 eV, and their mean places its edges.", "The comparison with measurements had no search of the whole zone, and took every spin–orbit shift from r²SCAN, so it doesn't test how the edges of BiI₃ and PbTiO₃ are found here."]}, "run_times": ["structure search with the learned potential PET-MAD and D3 (132 atoms): 397 s on 16 vCPUs (AMD EPYC).", "r²SCAN+rVV10 potentials and edges of a bulk crystal in our DFT code, 2 runs (5 to 8 atoms): 4 to 7 s each on 16 vCPUs (AMD EPYC).", "HSE06 band edges of a bulk crystal in our DFT code, 2 runs (5 to 8 atoms): 10 to 22 s each on 16 vCPUs (AMD EPYC).", "r²SCAN+rVV10 relaxation of a slab in our DFT code, 7 runs (32 to 132 atoms): 31 to 550 s each on 16 vCPUs (AMD EPYC, Intel Xeon).", "r²SCAN+rVV10 single point of a slab in our DFT code, 7 runs (32 to 132 atoms): 29 to 559 s each on 16 vCPUs (AMD EPYC, Intel Xeon).", "HSE06 band edges of BiI₃, at listed points and over the zone, in our DFT code (8 atoms): 42 s on 16 vCPUs (AMD EPYC).", "HSE06 band edges of BiI₃ over the zone, without and with spin–orbit coupling, each started from r²SCAN, in our DFT code (8 atoms): 558 s on 16 vCPUs (Intel Xeon).", "HSE06 band edges of PbTiO₃, at listed points and over the zone, in our DFT code (5 atoms): 12 s on 16 vCPUs (AMD EPYC).", "HSE06 band edges of PbTiO₃ over the zone, without and with spin–orbit coupling, each started from r²SCAN, in our DFT code (5 atoms): 39 s on 16 vCPUs (Intel Xeon)."]}